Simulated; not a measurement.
{"material": "Ibam Ti₆Ge₅(010) on Pnma GdGaO₃(100)", "family": "metals on semiconductors and insulators", "design": {"substrate": "GdGaO3", "film": "Ti6Ge5", "fit": 1}, "method": "One abrupt interface between two stoichiometric slabs in vacuum, at 0 K, with the film strained to the substrate. Indices are on the axes of each space group's standard setting. Each crystal was relaxed beforehand in r²SCAN+rVV10 in VASP. The learned potential PET-MAD ranked its faces and endings, and with D3 chose the arrangement, and but for magnetic metals and some other magnets set the film's thinning and inner displacements and each slab's far face, which DFT holds as they are. r²SCAN+rVV10 in our DFT code (PAW, 480 eV, dipole correction) relaxed up to 6 Å on each side of the interface, and the same atoms of each slab alone, for up to three pairs of endings. The values are those of the pair with the highest work of separation less the cost of its two cuts, which is the potential's less what the bare slabs gain in DFT. Band edges are those of the unstrained bulk crystals in HSE06, plus any spin–orbit shift from r²SCAN in VASP, lined up by the atoms' potentials in each slab's middle, and followed to the interface along any field there.", "check_against_measurements": {"summary": "The barriers were compared with published measurements on 249 pairs, whatever face was measured and with a pair's two barriers related by its measured gap, and were 0.45 eV off for electrons and 0.53 for holes (root mean square), with the largest misses on wide gaps. Their differences between two substrates under one metal beat predicting none, though for electrons only narrowly without the gaps of over 5 eV, but those between two metals on one substrate didn't: they were 0.44 eV off against 0.38, though 70% of those measured at 0.2 eV or more had the right sign. The works were compared with those of 62 pairs, mostly from liquid drops on ceramics or glass and then raised by 28% (the median by which the solid metals' calculated surface energies exceed their liquids' measured surface tensions), and were 0.76 J/m² too high on average, most of all on nitrides, SiC and diamond, and their differences were worse than predicting none (1.04 against 0.54 J/m²). The dipole is unchecked. Where two metals' barriers were calculated to differ by 0.65 eV or more, the measured difference was typically a third of that, so a ranking of metals is the calculation's, and may not hold in real contacts. The 25 electron barriers that were calculated at 0.6 eV or less, with 1.5 eV or more for holes, were 0.5 eV too low on average. About a fifth of the library was added after this comparison: most of its magnets, ordered alloys and semimetals, every crystal of over 24 atoms, and those with Pr, Nd or a noble gas. Eleven electron barriers with those metals, seven of them Cr's, were then 0.77 eV off, or 0.43 without Cr on BN, which was 2.2 eV too low. Three more were stopped unfinished.", "properties": {"electron barrier": {"bar": "missed, with an error in a change of substrate of 0.63 eV, against a bar of 0.40 and 1.31 for predicting no change", "least_change_taken_as_resolved": "0.65 eV"}, "hole barrier": {"bar": "missed, with an error in a change of substrate of 0.80 eV, against a bar of 0.40 and 1.71 for predicting no change", "least_change_taken_as_resolved": "0.8 eV"}}, "failed": {"a barrier's change between two metals on one substrate": "an error of 0.44 eV, against a bar of 0.40 and 0.38 for predicting no change", "work of separation": "an error in a change of 1.04 J/m², against a bar of 0.45 and 0.54 for predicting no change"}}, "known_limit": "Against measurements of liquid metals on crystals with a gap, this method's works of separation did worse than predicting no change. They are those of ideal, clean faces, and can be many times the measured ones, above all on diamond, SiC and nitrides. Where our DFT code holds a lanthanide's 4f shell in the core, it uses pslibrary's PAW files with an added f projector. That projector was set by agreement with VASP, so a repeat in VASP isn't wholly independent.", "warnings": ["The 4f electrons of Gd are held in the core, as for a trivalent atom, by pslibrary's PAW files with an added f projector that was set by agreement with VASP.", "Nothing tests how far the two crystals would react in time, or whether this interface could be grown. Other faces, endings or oxygen contents can give very different values."], "caution": "Some of these results are doubtful; see the notes after them.", "substrate": {"formula": "GdGaO3", "space_group": "Pnma", "lattice_lengths_A": [5.528, 7.578, 5.285], "face": "(100)", "cells_in_the_ending": 1, "outer_planes_before_relaxing": "O₂, GdO at 0.8 Å, Ga₂O at 1.2 Å, Gd at 1.5 Å", "on_the_relaxed_bare_face": "each element's outermost atom lies at a depth of 0.0 Å for O, 0.6 Å for Gd and 1.0 Å for Ga", "hse06_gap_eV": 5.82, "r2scan_rvv10_gap_without_spin_orbit_coupling_eV": 4.77, "spin_orbit_coupling_included": true, "bare_ionisation_energy_eV": 7.8, "bare_electron_affinity_eV": 1.98}, "film": {"formula": "Ti6Ge5", "space_group": "Ibam", "lattice_lengths_A": [7.916, 16.842, 5.202], "face": "(010)", "cells_in_the_ending": 1, "outer_planes_before_relaxing": "Ti₂Ge₂, Ti₂ at 1.3 Å, Ti₂ at 2.2 Å, Ge₂ at 2.5 Å", "on_the_relaxed_bare_face": "each element's outermost atom lies at a depth of 0.0 Å for Ge and 0.1 Å for Ti", "note": "The lattice lengths are the unstrained crystal's, and the bare levels the strained film's.", "bare_work_function_eV": 3.97}, "fit": "1 cell of Ti₆Ge₅(010) on 1 of GdGaO₃(100), with [001] along [001], in 40.1 Å² and 114 atoms; the film is strained by +1.6% and −4.3% in the plane and +1.1% along its normal", "values": {"electron_barrier_eV": 1.78, "hole_barrier_eV": 4.04, "work_of_separation_J_per_m2": 2.04, "shortest_distance_across_A": 1.86, "interface_dipole_eV": 0.21}, "standard_errors": {}, "definitions": {"electron_barrier_eV": "The substrate's conduction edge less the Fermi level.", "hole_barrier_eV": "The Fermi level less the substrate's valence edge.", "work_of_separation_J_per_m2": "The energy to part the interface into two relaxed slabs, with the film still strained.", "shortest_distance_across_A": "The shortest distance between an atom of the substrate and one of the film.", "interface_dipole_eV": "How far joining raises the film's levels against the substrate's, from where a common vacuum level puts them."}, "search": ["the learned potential PET-MAD, with D3's dispersion, relaxed 32 placings of 2 pairs of endings, and has a work of separation of 2.17 J/m² for this one", "GdGaO₃ ends, before relaxing and in one cell of its face, in O₂, GdO at 0.8 Å, Ga₂O at 1.2 Å, Gd at 1.5 Å", "Ti₆Ge₅ ends, before relaxing and in one cell of its face, in Ti₂Ge₂, Ti₂ at 1.3 Å, Ti₂ at 2.2 Å, Ge₂ at 2.5 Å", "the potential has no spin, and was given Y in place of Gd"], "other_endings": ["in the same DFT with Ti₆Ge₅ ending in Ge₂, Ti₂Ge₂ at 1.1 Å, Ti₂ at 2.4 Å, which ranks 0.89 J/m² behind: electron barrier 1.62 eV, hole barrier 4.21 eV, dipole +1.27 eV and work of separation 1.16 J/m², with a bare work function of 4.86 eV for Ti₆Ge₅ and Ti–O nearest across (its joined cell's furthest atom, of Ge, moved 0.80 Å)"], "bonding": "shortest distance across 1.86 Å (Ti–O, the film's atom first); contacts within 1.17 times their covalent radii and 0.7 Å of both atoms' shortest: Ti–O 5.0 per nm² at 1.86–1.89 Å, Ge–Gd 5.0 per nm² at 3.05–3.22 Å", "structure": {"cell_A": [[5.285, 0.0, 0.0], [0.0, 7.578, 0.0], [0.0, 0.0, 50.4]], "symbols": "O O Gd O Ga Ga O Gd O O O O Gd O Ga Ga O Gd O O O O Gd O Ga Ga O Gd O O O O Gd O Ga Ga O Gd O O O O Gd O Ga Ga O Gd O O O O Gd O Ga Ga O Gd O O O O Gd O Ga Ga O Gd O O Ge Ge Ti Ti Ge Ge Ti Ti Ti Ti Ge Ge Ge Ge Ti Ti Ti Ti Ge Ge Ti Ti Ge Ge Ti Ti Ge Ge Ti Ti Ti Ti Ge Ge Ge Ge Ti Ti Ti Ti Ge Ge Ti Ti", "substrate_atoms": 70, "positions_from_the_learned_potential_A": [[3.55, 3.64, 7.31], [3.55, 0.15, 7.31], [2.8, 5.69, 7.94], [0.56, 1.9, 7.92], [5.17, 0.13, 8.27], [5.17, 3.66, 8.27], [4.97, 5.68, 8.27], [2.69, 1.9, 8.4], [1.57, 4.18, 9.24], [1.57, 7.18, 9.24], [4.28, 3.39, 9.94], [4.28, 0.39, 9.94], [0.15, 5.68, 10.55], [2.08, 1.9, 10.71], [2.63, 0.02, 10.91], [2.63, 3.77, 10.91], [3.18, 5.68, 11.04], [5.2, 1.89, 11.32], [1.07, 4.2, 12.04], [1.07, 7.16, 12.04], [3.69, 3.4, 12.58], [3.69, 0.39, 12.58], [2.55, 5.68, 13.34], [0.53, 1.89, 13.52], [0.0, 0.0, 13.69], [0.0, 3.79, 13.69], [4.76, 5.68, 13.85], [2.73, 1.89, 14.03], [1.6, 4.18, 14.79], [1.6, 7.19, 14.79], [4.24, 3.4, 15.34], [4.24, 0.39, 15.34], [0.09, 5.68, 16.1], [2.12, 1.89, 16.28], [2.64, 0.0, 16.45], [2.64, 3.79, 16.45], [3.17, 5.68, 16.62], [5.2, 1.89, 16.8], [1.05, 4.18, 17.55], [1.05, 7.19, 17.55], [3.69, 3.4, 18.11], [3.69, 0.39, 18.11], [2.55, 5.68, 18.87], [0.53, 1.89, 19.05], [0.0, 0.0, 19.21], [0.0, 3.79, 19.21], [4.76, 5.68, 19.38], [2.73, 1.89, 19.56], [1.6, 4.18, 20.32], [1.6, 7.19, 20.32], [4.25, 3.41, 20.86], [4.22, 0.4, 20.88], [0.09, 5.64, 21.61], [2.11, 1.91, 21.82], [2.63, 7.57, 21.93], [2.66, 3.81, 21.97], [3.2, 5.69, 22.16], [5.19, 1.9, 22.25], [1.14, 4.21, 23.21], [1.01, 7.17, 22.98], [3.79, 3.33, 23.51], [3.6, 0.35, 23.7], [2.58, 5.77, 24.37], [0.42, 1.85, 24.44], [5.27, 7.52, 24.6], [5.17, 3.84, 24.78], [4.78, 5.71, 24.82], [2.55, 1.97, 24.87], [2.84, 4.07, 25.79], [1.57, 7.37, 25.71], [4.94, 5.88, 43.09], [2.3, 5.87, 43.09], [3.62, 0.39, 42.46], [0.97, 3.78, 42.45], [3.62, 3.05, 42.45], [0.98, 1.12, 42.46], [0.98, 6.77, 40.79], [3.62, 4.97, 40.79], [4.94, 2.08, 40.32], [2.3, 2.09, 40.32], [0.98, 4.33, 39.88], [3.62, 7.41, 39.88], [3.62, 3.56, 38.54], [0.98, 0.61, 38.54], [4.94, 5.87, 38.19], [2.3, 5.87, 38.19], [3.62, 1.27, 37.37], [0.98, 2.9, 37.37], [0.98, 5.11, 36.12], [3.62, 6.63, 36.12], [0.98, 0.13, 36.07], [3.62, 4.04, 36.07], [2.3, 2.09, 34.96], [4.94, 2.08, 34.97], [0.98, 4.04, 33.87], [3.62, 0.13, 33.86], [0.97, 6.63, 33.81], [3.62, 5.12, 33.82], [3.63, 2.93, 32.57], [0.97, 1.24, 32.57], [2.3, 5.87, 31.75], [4.94, 5.87, 31.74], [3.59, 0.62, 31.39], [1.0, 3.55, 31.39], [1.0, 7.4, 30.05], [3.6, 4.36, 30.04], [2.3, 2.09, 29.5], [4.94, 2.09, 29.68], [0.97, 4.95, 29.16], [3.63, 6.81, 29.15], [3.83, 1.19, 27.45], [0.76, 2.98, 27.4], [3.52, 3.95, 27.48], [1.11, 0.16, 27.5]], "relaxed_positions_A": [[3.55, 3.64, 7.31], [3.55, 0.15, 7.31], [2.8, 5.69, 7.94], [0.56, 1.9, 7.92], [5.17, 0.13, 8.27], [5.17, 3.66, 8.27], [4.97, 5.68, 8.27], [2.69, 1.9, 8.4], [1.57, 4.18, 9.24], [1.57, 7.18, 9.24], [4.28, 3.39, 9.94], [4.28, 0.39, 9.94], [0.15, 5.68, 10.55], [2.08, 1.9, 10.71], [2.63, 0.02, 10.91], [2.63, 3.77, 10.91], [3.18, 5.68, 11.04], [5.2, 1.89, 11.32], [1.07, 4.2, 12.04], [1.07, 7.16, 12.04], [3.69, 3.4, 12.58], [3.69, 0.39, 12.58], [2.55, 5.68, 13.34], [0.53, 1.89, 13.52], [0.0, 0.0, 13.69], [0.0, 3.79, 13.69], [4.76, 5.68, 13.85], [2.73, 1.89, 14.03], [1.6, 4.18, 14.79], [1.6, 7.19, 14.79], [4.24, 3.4, 15.34], [4.24, 0.39, 15.34], [0.09, 5.68, 16.1], [2.12, 1.89, 16.28], [2.64, 0.0, 16.45], [2.64, 3.79, 16.45], [3.17, 5.68, 16.62], [5.2, 1.89, 16.8], [1.05, 4.18, 17.55], [1.05, 7.19, 17.55], [3.69, 3.4, 18.11], [3.69, 0.39, 18.11], [2.55, 5.68, 18.87], [0.53, 1.89, 19.05], [0.0, 0.0, 19.21], [0.0, 3.79, 19.21], [4.76, 5.68, 19.38], [2.73, 1.89, 19.56], [1.6, 4.18, 20.32], [1.6, 7.19, 20.32], [4.24, 3.42, 20.82], [4.22, 0.38, 20.86], [0.09, 5.65, 21.69], [2.15, 1.91, 21.83], [2.63, 7.57, 21.94], [2.67, 3.82, 21.96], [3.15, 5.71, 22.14], [5.21, 1.9, 22.25], [1.19, 4.17, 23.24], [1.02, 7.27, 22.99], [3.82, 3.35, 23.43], [3.61, 0.34, 23.68], [2.58, 5.76, 24.43], [0.35, 1.9, 24.5], [5.27, 7.56, 24.63], [5.12, 3.84, 24.81], [4.84, 5.73, 24.66], [2.55, 1.99, 24.86], [3.24, 4.0, 25.78], [1.56, 7.39, 25.72], [5.03, 5.87, 43.17], [2.39, 5.86, 43.17], [3.7, 0.39, 42.53], [1.06, 3.77, 42.53], [3.7, 3.04, 42.53], [1.06, 1.12, 42.54], [1.06, 6.76, 40.87], [3.71, 4.97, 40.87], [5.03, 2.08, 40.39], [2.38, 2.08, 40.39], [1.06, 4.33, 39.96], [3.7, 7.4, 39.96], [3.7, 3.55, 38.62], [1.06, 0.6, 38.62], [5.03, 5.87, 38.27], [2.38, 5.87, 38.27], [3.71, 1.26, 37.45], [1.06, 2.89, 37.45], [1.06, 5.11, 36.2], [3.71, 6.62, 36.2], [1.06, 0.12, 36.15], [3.71, 4.03, 36.15], [2.38, 2.08, 35.04], [5.03, 2.08, 35.04], [1.06, 4.04, 33.95], [3.7, 0.12, 33.94], [1.06, 6.63, 33.89], [3.71, 5.11, 33.9], [3.71, 2.94, 32.62], [1.06, 1.22, 32.61], [2.38, 5.87, 31.83], [5.03, 5.87, 31.81], [3.68, 0.62, 31.45], [1.1, 3.53, 31.45], [1.08, 7.4, 30.11], [3.69, 4.34, 30.12], [2.39, 2.07, 29.54], [5.03, 2.08, 29.67], [1.06, 4.94, 29.19], [3.72, 6.8, 29.18], [3.9, 1.14, 27.46], [0.91, 3.01, 27.43], [3.67, 3.94, 27.58], [1.18, 0.09, 27.55]], "largest_force_eV_per_A": 0.061}, "notes_on_the_results": {"warnings": ["The joined cell has rearranged, moving an atom of O in GdGaO₃ by 1.7 Å, and another search could end elsewhere."]}, "run_times": ["structure search with the learned potential PET-MAD and D3 (114 atoms): 370 s on 16 vCPUs (AMD EPYC).", "r²SCAN+rVV10 potentials and edges of a bulk crystal in our DFT code (20 atoms): 6 s on 16 vCPUs (AMD EPYC).", "HSE06 band edges of a bulk crystal in our DFT code (20 atoms): 21 s on 60 vCPUs (AMD EPYC).", "r²SCAN+rVV10 relaxation of a slab in our DFT code, 3 runs (70 to 114 atoms): 216 to 2,079 s each on 16 vCPUs (Intel Xeon).", "r²SCAN+rVV10 single point of a slab in our DFT code, 3 runs (70 to 114 atoms): 168 to 1,791 s each on 16 vCPUs (Intel Xeon).", "r²SCAN+rVV10 relaxation of a slab in our DFT code, 2 runs (44 atoms): 85 to 96 s each on 16 vCPUs (Intel Xeon).", "r²SCAN+rVV10 single point of a slab in our DFT code, 2 runs (44 atoms): 55 to 90 s each on 16 vCPUs (Intel Xeon)."]}